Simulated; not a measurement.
{"material": "P-3m1 SrZn₂P₂(0001) on Fm-3m PbS(111)", "family": "junctions of semiconductors and insulators", "design": {"substrate": "PbS", "film": "SrZn2P2", "fit": 1}, "method": "One abrupt interface between two stoichiometric slabs in vacuum, at 0 K, with the film strained to the substrate. Indices are on the axes of each space group's standard setting. Each crystal was relaxed beforehand in r²SCAN+rVV10 in VASP. The learned potential PET-MAD ranked its faces and endings, and with D3 chose the arrangement, and but for magnetic metals and some other magnets set the film's thinning and inner displacements and each slab's far face, which DFT holds as they are. r²SCAN+rVV10 in our DFT code (PAW, 480 eV, dipole correction) relaxed up to 6 Å on each side of the interface, and the same atoms of each slab alone, for up to three pairs of endings. The values are those of the pair with the highest work of separation less the cost of its two cuts, which is the potential's less what the bare slabs gain in DFT. Band edges are those of the unstrained bulk crystals in HSE06, plus any spin–orbit shift, lined up by the atoms' potentials in each slab's middle, and followed to the interface along any field there. The spin–orbit shifts of PbS are HSE06's own, on that build. They're how far the whole zone's edges move, against the mean potential, when the coupling is turned on. The spin–orbit shifts of SrZn₂P₂ are from r²SCAN in VASP.", "check_against_measurements": {"summary": "The valence offsets were compared with published measurements on 103 pairs, whatever face was measured, and the conduction offsets on 40, many of them derived from measured gaps. They were 0.91 and 0.93 eV off (root mean square). Half of the valence offsets were within 0.38 eV, but 19 missed by over 1 eV, and the worst by 3.9 eV. Sorted afterwards, those with a face that is said to be made neutral by a partly filled plane, or with a warning of a field, did no better than predicting no change, and those with a gap of over 6 eV were about 1.2 eV off. The work and the dipole are unchecked. About a fifth of the library was added after this comparison: most of its magnets, ordered alloys and semimetals, every crystal of over 24 atoms, and those with Pr, Nd or a noble gas.", "properties": {"valence offset": {"bar": "missed, with a mean error in a change of 0.92 eV, against a bar of 0.35 and 1.76 for predicting no change", "least_change_taken_as_resolved": "0.95 eV"}, "conduction offset": {"bar": "missed, with a mean error in a change of 0.70 eV, against a bar of 0.35 and 1.42 for predicting no change", "least_change_taken_as_resolved": "0.95 eV"}}}, "known_limit": "Our DFT code often warns that a k-mesh, which is shifted off Γ, lacks the crystal's symmetry. For 107 bulk crystals with that warning, the HSE06 gaps were within 0.1 eV of VASP's. Its effect on the slabs is untested.", "warnings": ["Nothing tests how far the two crystals would react in time, or whether this interface could be grown. Other faces, endings or oxygen contents can give very different values."], "caution": "Some of these results are doubtful; see the notes after them.", "substrate": {"formula": "PbS", "space_group": "Fm-3m", "lattice_lengths_A": [5.944, 5.944, 5.944], "face": "(111)", "cells_in_the_ending": 2, "outer_planes_before_relaxing": "Pb, S₂ at 1.7 Å", "on_the_relaxed_bare_face": "each element's outermost atom lies at a depth of 0.0 Å for Pb and 1.3 Å for S", "hse06_gap_eV": 0.3, "r2scan_rvv10_gap_without_spin_orbit_coupling_eV": 0.59, "spin_orbit_coupling_included": true, "bare_ionisation_energy_eV": 4.01, "bare_electron_affinity_eV": 3.71}, "film": {"formula": "SrZn2P2", "space_group": "P-3m1", "lattice_lengths_A": [4.068, 4.068, 7.079], "face": "(0001)", "cells_in_the_ending": 1, "outer_planes_before_relaxing": "Zn, P at 0.7 Å, Sr at 2.6 Å", "on_the_relaxed_bare_face": "each element's outermost atom lies at a depth of 0.0 Å for Zn, 0.3 Å for P and 2.3 Å for Sr", "note": "The lattice lengths are the unstrained crystal's, and the bare levels the strained film's.", "hse06_gap_eV": 1.45, "r2scan_rvv10_gap_without_spin_orbit_coupling_eV": 1.05, "spin_orbit_coupling_included": true, "bare_ionisation_energy_eV": 5.04, "bare_electron_affinity_eV": 3.6}, "fit": "2 cells of SrZn₂P₂(0001) on 2 of PbS(111), with [11-20] along [10-1], in 30.6 Å² and 68 atoms; the film is strained by +3.3% and +3.3% in the plane and −1.8% along its normal", "values": {"valence_offset_eV": 0.01, "conduction_offset_eV": 1.16, "work_of_separation_J_per_m2": 0.68, "shortest_distance_across_A": 2.31, "interface_dipole_eV": 1.05, "alignment": "between types I and II, as the two valence edges are nearly level"}, "standard_errors": {}, "definitions": {"valence_offset_eV": "The film's valence edge less the substrate's.", "conduction_offset_eV": "The film's conduction edge less the substrate's.", "work_of_separation_J_per_m2": "The energy to part the interface into two relaxed slabs, with the film still strained.", "shortest_distance_across_A": "The shortest distance between an atom of the substrate and one of the film.", "interface_dipole_eV": "How far joining raises the film's levels against the substrate's, from where a common vacuum level puts them."}, "search": ["the learned potential PET-MAD, with D3's dispersion, relaxed 32 placings, and has a work of separation of 0.71 J/m² for this one", "PbS(111) is made neutral by a partly filled outer plane, and ends, before relaxing and in 2 cells of its face, in Pb, S₂ at 1.7 Å", "SrZn₂P₂ ends, before relaxing and in one cell of its face, in Zn, P at 0.7 Å, Sr at 2.6 Å"], "other_endings": [], "bonding": "shortest distance across 2.31 Å (Zn–S, the film's atom first); contacts within 1.17 times their covalent radii and 0.7 Å of both atoms' shortest: Zn–S 6.5 per nm² at 2.31–2.52 Å, Zn–Pb 3.3 per nm² at 2.89 Å", "structure": {"cell_A": [[4.203, 0.0, 0.0], [0.0, 7.28, 0.0], [0.0, 0.0, 64.0]], "symbols": "Pb S S Pb Pb S S Pb Pb S S Pb Pb S S Pb Pb S S Pb Pb S S Pb Pb S S Pb Zn P Sr P Zn Zn P Sr P Zn Zn P Sr P Zn Zn P Sr P Zn Zn P Sr P Zn Zn P Sr P Zn Zn P Sr P Zn Zn P Sr P Zn", "substrate_atoms": 28, "positions_from_the_learned_potential_A": [[2.11, 6.24, 6.82], [0.0, 5.03, 8.13], [2.1, 1.09, 8.34], [4.2, 0.05, 9.97], [2.11, 3.64, 9.98], [2.1, 5.99, 11.74], [0.0, 2.51, 11.64], [2.1, 1.21, 13.42], [0.0, 4.85, 13.42], [0.0, 0.0, 15.14], [2.1, 3.64, 15.14], [0.0, 2.43, 16.85], [2.1, 6.07, 16.85], [2.1, 1.21, 18.57], [0.0, 4.85, 18.57], [2.1, 3.64, 20.29], [0.0, 0.0, 20.29], [0.0, 2.43, 22.0], [2.1, 6.07, 22.0], [0.0, 4.85, 23.72], [2.1, 1.21, 23.72], [2.1, 3.61, 25.41], [0.0, 0.05, 25.44], [2.1, 6.09, 27.13], [4.2, 2.29, 27.2], [4.2, 5.03, 28.84], [2.1, 1.1, 28.86], [2.08, 3.56, 30.28], [0.01, 2.28, 57.18], [2.11, 1.07, 56.86], [2.11, 3.49, 54.84], [0.01, 2.28, 52.95], [2.12, 1.06, 52.3], [0.01, 2.28, 50.47], [2.11, 1.07, 49.82], [2.12, 3.49, 47.91], [0.01, 2.28, 45.99], [2.12, 1.06, 45.35], [0.01, 2.28, 43.51], [2.11, 1.07, 42.87], [2.12, 3.49, 40.95], [0.01, 2.28, 39.04], [2.12, 1.06, 38.39], [0.01, 2.28, 36.56], [2.11, 1.07, 35.93], [2.11, 3.46, 33.97], [0.01, 2.16, 32.06], [2.12, 0.92, 31.37], [2.11, 5.92, 57.18], [0.01, 4.71, 56.86], [0.01, 7.13, 54.84], [2.12, 5.92, 52.95], [0.02, 4.7, 52.3], [2.11, 5.92, 50.47], [0.01, 4.71, 49.82], [0.01, 7.13, 47.91], [2.12, 5.92, 45.99], [0.02, 4.7, 45.35], [2.11, 5.92, 43.51], [0.01, 4.71, 42.87], [0.01, 7.13, 40.95], [2.12, 5.92, 39.04], [0.02, 4.7, 38.39], [2.11, 5.92, 36.56], [0.01, 4.69, 35.9], [0.01, 7.15, 34.07], [2.1, 5.97, 32.12], [4.2, 5.91, 30.97]], "relaxed_positions_A": [[2.11, 6.24, 6.82], [0.0, 5.03, 8.13], [2.1, 1.09, 8.34], [4.2, 0.05, 9.97], [2.11, 3.64, 9.98], [2.1, 5.99, 11.74], [0.0, 2.51, 11.64], [2.1, 1.21, 13.42], [0.0, 4.85, 13.42], [0.0, 0.0, 15.14], [2.1, 3.64, 15.14], [0.0, 2.43, 16.85], [2.1, 6.07, 16.85], [2.1, 1.21, 18.57], [0.0, 4.85, 18.57], [2.1, 3.64, 20.29], [0.0, 0.0, 20.29], [0.0, 2.43, 22.0], [2.1, 6.07, 22.0], [0.0, 4.85, 23.72], [2.1, 1.21, 23.72], [2.1, 3.62, 25.43], [-0.0, 0.04, 25.44], [2.1, 6.09, 27.12], [4.2, 2.28, 27.2], [4.2, 5.03, 28.84], [2.1, 1.09, 28.87], [2.1, 3.58, 30.24], [0.01, 2.27, 57.21], [2.11, 1.05, 56.89], [2.11, 3.48, 54.87], [0.01, 2.27, 52.97], [2.11, 1.05, 52.33], [0.01, 2.27, 50.49], [2.11, 1.06, 49.85], [2.11, 3.48, 47.93], [0.01, 2.27, 46.02], [2.11, 1.05, 45.37], [0.01, 2.27, 43.54], [2.11, 1.06, 42.89], [2.11, 3.48, 40.98], [0.01, 2.27, 39.06], [2.11, 1.05, 38.42], [0.01, 2.27, 36.58], [2.11, 1.06, 35.95], [2.11, 3.45, 33.97], [0.01, 2.15, 32.05], [2.11, 0.93, 31.38], [2.11, 5.91, 57.21], [0.01, 4.69, 56.89], [0.01, 7.12, 54.87], [2.11, 5.91, 52.97], [0.01, 4.69, 52.33], [2.11, 5.91, 50.49], [0.01, 4.7, 49.85], [0.01, 7.12, 47.93], [2.11, 5.91, 46.02], [0.01, 4.69, 45.37], [2.11, 5.91, 43.54], [0.01, 4.7, 42.89], [0.01, 7.12, 40.98], [2.11, 5.91, 39.06], [0.01, 4.69, 38.42], [2.11, 5.91, 36.58], [0.01, 4.69, 35.92], [0.01, 7.14, 34.07], [2.1, 5.96, 32.12], [4.21, 5.96, 30.95]], "largest_force_eV_per_A": 0.045}, "notes_on_the_results": {"warnings": ["PbS's bare levels, and so the dipole, are those of its partly filled plane, and may be far from a real surface's. So may the line-up, where the crystals hardly bond.", "Spin–orbit coupling may close or invert PbS's gap, so its edges may be out by a few tenths of an eV.", "The joined cell has rearranged, moving an atom of Zn in SrZn₂P₂ by 1.4 Å, and another search could end elsewhere.", "The comparison with measurements had no search of the whole zone, and took every spin–orbit shift from r²SCAN, so it doesn't test how the edges of PbS are found here."]}, "run_times": ["structure search with the learned potential PET-MAD and D3 (68 atoms): 97 s on 16 vCPUs (AMD EPYC).", "r²SCAN+rVV10 potentials and edges of a bulk crystal in our DFT code, 2 runs (2 to 5 atoms): 5 s each on 16 vCPUs (AMD EPYC).", "HSE06 band edges of a bulk crystal in our DFT code, 2 runs (2 to 5 atoms): 8 to 10 s each on 16 vCPUs (AMD EPYC, Intel Xeon).", "r²SCAN+rVV10 relaxation of a slab in our DFT code, 3 runs (28 to 68 atoms): 21 to 59 s each on 16 vCPUs (AMD EPYC).", "r²SCAN+rVV10 single point of a slab in our DFT code, 3 runs (28 to 68 atoms): 18 to 86 s each on 16 vCPUs (AMD EPYC).", "HSE06 band edges of PbS, at listed points and over the zone, in our DFT code (2 atoms): 9 s on 16 vCPUs (AMD EPYC).", "HSE06 band edges of PbS over the zone, without and with spin–orbit coupling, each started from r²SCAN, in our DFT code (2 atoms): 54 s on 16 vCPUs (Intel Xeon).", "HSE06 band edges of SrZn₂P₂, at listed points and over the zone, in our DFT code (5 atoms): 11 s on 16 vCPUs (AMD EPYC)."]}